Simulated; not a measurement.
{"series": "Competing phases: perovskite BaTiO₃ with 4 M for Ba and 4 Zr for Ti in 8 formula units, with its cations in a quasi-random order, stress-free", "what_changes": "M", "about": "These values are gathered from the members' own records, and the series may have further members that aren't given here. A pair of members is compared in the methods that have both. The methods disagree on it if two put it in opposite orders, each by more than any stated margin, and it's otherwise too close to tell if one is within that margin. Signs are counted likewise. A percentage is null where the mean size is within the margin. Agreement between methods doesn't show that they're right.", "quantities": [{"quantity": "its energy over the compounds into which it could split, in meV per formula unit", "methods_and_checks": ["DFT in VASP at 0 K, in small ordered cells, from structures that the learned potential PET-MAD proposed. Each functional has its own relaxations, but for HSE06, which is on the r²SCAN+rVV10 structures. For such cells it has no check against measurements. A doped cell is one arrangement in one shape of cell, either of which can decide the sign of a change."], "members": [{"member": "Ca", "note": "As the cell repeats, its added Ca and Zr atoms form an endless network of sites under 4 Å apart. ", "r²SCAN+rVV10": 190.7, "PBEsol": 176.2, "LDA": 203.1, "HSE06": 162.3}, {"member": "Sr", "note": "As the cell repeats, its added Sr and Zr atoms form an endless network of sites under 4 Å apart.", "r²SCAN+rVV10": 46.5, "PBEsol": 57.4, "LDA": 70.3, "HSE06": 36.7}], "agreement": {"margin": 1.5, "all methods": {"on_each_member's_sign": {"agree": 2, "disagree": 0}, "on_each_pair's_order": {"agree": 1, "disagree": 0}}, "PBEsol against r²SCAN+rVV10": {"on_each_member's_sign": {"agree": 2, "disagree": 0}, "on_each_pair's_order": {"agree": 1, "disagree": 0}, "mean_difference": -1.8, "mean_absolute_difference_as_percent_of_the_mean_size": 10.7, "mean_absolute_difference_in_changes_between_members_as_percent_of_their_mean_size": 17.6}, "LDA against r²SCAN+rVV10": {"on_each_member's_sign": {"agree": 2, "disagree": 0}, "on_each_pair's_order": {"agree": 1, "disagree": 0}, "mean_difference": 18.1, "mean_absolute_difference_as_percent_of_the_mean_size": 15.3, "mean_absolute_difference_in_changes_between_members_as_percent_of_their_mean_size": 7.9}, "HSE06 against r²SCAN+rVV10": {"on_each_member's_sign": {"agree": 2, "disagree": 0}, "on_each_pair's_order": {"agree": 1, "disagree": 0}, "mean_difference": -19.1, "mean_absolute_difference_as_percent_of_the_mean_size": 16.1, "mean_absolute_difference_in_changes_between_members_as_percent_of_their_mean_size": 12.9}}}]}